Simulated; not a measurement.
{"material": "F-43m YPtSb(100) on Pm-3m Mg₃NF₃(100)", "family": "junctions of semiconductors and insulators", "design": {"substrate": "Mg3NF3", "film": "YPtSb", "fit": 1}, "method": "One abrupt interface between two stoichiometric slabs in vacuum, at 0 K, with the film strained to the substrate. Indices are on the axes of each space group's standard setting. Each crystal was relaxed beforehand in r²SCAN+rVV10 in VASP. The learned potential PET-MAD ranked its faces and endings, and with D3 chose the arrangement, and but for magnetic metals and some other magnets set the film's thinning and inner displacements and each slab's far face, which DFT holds as they are. r²SCAN+rVV10 in our DFT code (PAW, 480 eV, dipole correction) relaxed up to 6 Å on each side of the interface, and the same atoms of each slab alone, for up to three pairs of endings. The values are those of the pair with the highest work of separation less the cost of its two cuts, which is the potential's less what the bare slabs gain in DFT. Band edges are those of the unstrained bulk crystals in HSE06, plus any spin–orbit shift from r²SCAN in VASP, lined up by the atoms' potentials in each slab's middle, and followed to the interface along any field there.", "check_against_measurements": {"summary": "The valence offsets were compared with published measurements on 103 pairs, whatever face was measured, and the conduction offsets on 40, many of them derived from measured gaps. They were 0.91 and 0.93 eV off (root mean square). Half of the valence offsets were within 0.38 eV, but 19 missed by over 1 eV, and the worst by 3.9 eV. Sorted afterwards, those with a face that is said to be made neutral by a partly filled plane, or with a warning of a field, did no better than predicting no change, and those with a gap of over 6 eV were about 1.2 eV off. The work and the dipole are unchecked. About a fifth of the library was added after this comparison: most of its magnets, ordered alloys and semimetals, every crystal of over 24 atoms, and those with Pr, Nd or a noble gas.", "properties": {"valence offset": {"bar": "missed, with a mean error in a change of 0.92 eV, against a bar of 0.35 and 1.76 for predicting no change", "least_change_taken_as_resolved": "0.95 eV"}, "conduction offset": {"bar": "missed, with a mean error in a change of 0.70 eV, against a bar of 0.35 and 1.42 for predicting no change", "least_change_taken_as_resolved": "0.95 eV"}}}, "known_limit": "Our DFT code often warns that a k-mesh, which is shifted off Γ, lacks the crystal's symmetry. For 107 bulk crystals with that warning, the HSE06 gaps were within 0.1 eV of VASP's. Its effect on the slabs is untested.", "warnings": ["Nothing tests how far the two crystals would react in time, or whether this interface could be grown. Other faces, endings or oxygen contents can give very different values."], "caution": "Some of these results are doubtful; see the notes after them.", "substrate": {"formula": "Mg3NF3", "space_group": "Pm-3m", "lattice_lengths_A": [4.181, 4.181, 4.181], "face": "(100)", "cells_in_the_ending": 1, "outer_planes_before_relaxing": "Mg₂NF, MgF₂ at 2.1 Å", "on_the_relaxed_bare_face": "each element's outermost atom lies at a depth of 0.0 Å for F, 0.2 Å for Mg and 0.2 Å for N", "hse06_gap_eV": 5.48, "r2scan_rvv10_gap_without_spin_orbit_coupling_eV": 4.52, "spin_orbit_coupling_included": false, "bare_ionisation_energy_eV": 6.04, "bare_electron_affinity_eV": 0.56}, "film": {"formula": "YPtSb", "space_group": "F-43m", "lattice_lengths_A": [6.566, 6.566, 6.566], "face": "(100)", "cells_in_the_ending": 2, "outer_planes_before_relaxing": "Pt, Y₂Sb₂ at 1.6 Å", "on_the_relaxed_bare_face": "each element's outermost atom lies at a depth of 0.0 Å for Pt, 1.0 Å for Sb and 1.1 Å for Y", "note": "The lattice lengths are the unstrained crystal's, and the bare levels the strained film's.", "hse06_gap_eV": 0.64, "r2scan_rvv10_gap_without_spin_orbit_coupling_eV": 0.53, "spin_orbit_coupling_included": true, "bare_ionisation_energy_eV": 3.84, "bare_electron_affinity_eV": 3.2}, "fit": "4 cells of YPtSb(100) on 5 of Mg₃NF₃(100), with [01-1] along [012], in 87.4 Å² and 259 atoms; the film is strained by +0.7% and +0.7% in the plane and −0.4% along its normal", "values": {"valence_offset_eV": 3.22, "conduction_offset_eV": -1.62, "work_of_separation_J_per_m2": 0.85, "shortest_distance_across_A": 2.13, "interface_dipole_eV": 1.02, "alignment": "straddling (type I), with the lower conduction edge in YPtSb and the higher valence edge in YPtSb"}, "standard_errors": {}, "definitions": {"valence_offset_eV": "The film's valence edge less the substrate's.", "conduction_offset_eV": "The film's conduction edge less the substrate's.", "work_of_separation_J_per_m2": "The energy to part the interface into two relaxed slabs, with the film still strained.", "shortest_distance_across_A": "The shortest distance between an atom of the substrate and one of the film.", "interface_dipole_eV": "How far joining raises the film's levels against the substrate's, from where a common vacuum level puts them."}, "search": ["the learned potential PET-MAD, with D3's dispersion, relaxed 32 placings of 2 pairs of endings, and has a work of separation of 0.94 J/m² for this one", "Mg₃NF₃ ends, before relaxing and in one cell of its face, in Mg₂NF, MgF₂ at 2.1 Å", "YPtSb(100) is made neutral by a partly filled outer plane, and ends, before relaxing and in 2 cells of its face, in Pt, Y₂Sb₂ at 1.6 Å"], "other_endings": ["in the same DFT with Mg₃NF₃ ending in MgF₂, Mg₂NF at 2.1 Å, which ranks 0.30 J/m² behind: valence offset +3.09 eV, conduction offset −1.75 eV, dipole +1.61 eV and work of separation 0.55 J/m², with a bare ionisation energy of 5.33 eV for Mg₃NF₃ and Y–F nearest across (its joined cell's furthest atom, of F, moved 0.85 Å)"], "bonding": "shortest distance across 2.13 Å (Pt–N, the film's atom first); contacts within 1.17 times their covalent radii and 0.7 Å of both atoms' shortest: Pt–N 1.1 per nm² at 2.13 Å, Y–N 1.1 per nm² at 2.59 Å, Pt–Mg 4.6 per nm² at 2.74–3.17 Å, Sb–Mg 1.1 per nm² at 3.16 Å, Y–Mg 4.6 per nm² at 3.53–3.74 Å", "structure": {"cell_A": [[4.181, 8.362, 0.0], [-8.362, 4.181, 0.0], [0.0, 0.0, 56.0]], "symbols": "Mg F F Mg Mg N F Mg F F Mg Mg N F Mg F F Mg Mg N F Mg F F Mg Mg N F Mg F F Mg Mg N F Mg F F Mg Mg N F Mg F F Mg Mg N F Mg F F Mg Mg N F Mg F F Mg Mg N F Mg F F Mg Mg N F Mg F F Mg Mg N F Mg F F Mg Mg N F Mg F F Mg Mg N F Mg F F Mg Mg N F Mg F F Mg Mg N F Mg F F Mg Mg N F Mg F F Mg Mg N F Mg F F Mg Mg N F Mg F F Mg Mg N F Mg F F Mg Mg N F Mg F F Mg Mg N F Mg F F Mg Mg N F Mg F F Mg Mg N F Mg F F Mg Mg N F Mg F F Mg Mg N F Pt Y Sb Y Sb Pt Pt Y Sb Y Sb Pt Pt Y Sb Y Sb Pt Pt Y Sb Y Sb Pt Pt Y Sb Y Sb Pt Pt Y Sb Y Sb Pt Pt Y Sb Y Sb Pt Pt Y Sb Y Sb Pt Pt Y Sb Y Sb Pt Pt Y Sb Y Sb Pt Pt Y Sb Y Sb Pt Pt Y Sb Y Sb Pt Pt Y Sb Y Sb Pt Pt Y Sb Y Sb Pt", "substrate_atoms": 175, "positions_from_the_learned_potential_A": [[-2.09, 6.27, 6.66], [-2.1, 4.18, 6.59], [-4.19, 6.27, 6.59], [-4.18, 6.27, 8.68], [-2.1, 4.18, 8.68], [-2.09, 6.27, 8.71], [-4.18, 4.18, 8.72], [-2.09, 6.27, 10.8], [-2.09, 4.18, 10.8], [-4.18, 6.27, 10.8], [-4.18, 6.27, 12.9], [-2.09, 4.18, 12.9], [-2.09, 6.27, 12.9], [-4.18, 4.18, 12.9], [-2.09, 6.27, 14.99], [-2.09, 4.18, 14.99], [-4.18, 6.27, 14.99], [-4.18, 6.27, 17.08], [-2.09, 4.18, 17.08], [-2.09, 6.27, 17.08], [-4.18, 4.18, 17.08], [-2.09, 6.27, 19.17], [-2.09, 4.18, 19.17], [-4.18, 6.27, 19.17], [-4.18, 6.27, 21.27], [-2.09, 4.19, 21.26], [-2.09, 6.28, 21.26], [-4.18, 4.18, 21.29], [-2.04, 6.35, 23.35], [-2.04, 4.16, 23.33], [-4.23, 6.23, 23.37], [-4.11, 6.31, 25.4], [-2.12, 4.21, 25.34], [-2.06, 6.24, 25.43], [-4.19, 4.18, 25.31], [-2.09, 10.45, 6.66], [-2.1, 8.36, 6.59], [-4.19, 10.45, 6.59], [-4.18, 10.45, 8.68], [-2.1, 8.36, 8.68], [-2.09, 10.45, 8.71], [-4.18, 8.36, 8.72], [-2.09, 10.45, 10.8], [-2.09, 8.36, 10.8], [-4.18, 10.45, 10.8], [-4.18, 10.45, 12.9], [-2.09, 8.36, 12.9], [-2.09, 10.45, 12.9], [-4.18, 8.36, 12.9], [-2.09, 10.45, 14.99], [-2.09, 8.36, 14.99], [-4.18, 10.45, 14.99], [-4.18, 10.45, 17.08], [-2.09, 8.36, 17.08], [-2.09, 10.45, 17.08], [-4.18, 8.36, 17.08], [-2.09, 10.45, 19.17], [-2.09, 8.36, 19.17], [-4.18, 10.45, 19.17], [-4.18, 10.46, 21.27], [-2.09, 8.37, 21.26], [-2.09, 10.46, 21.28], [-4.18, 8.36, 21.29], [-2.09, 10.41, 23.4], [-2.02, 8.38, 23.34], [-4.16, 10.5, 23.33], [-4.22, 10.39, 25.39], [-2.16, 8.33, 25.77], [-2.16, 10.45, 25.6], [-4.18, 8.33, 24.99], [-6.28, 6.27, 6.66], [-6.28, 4.18, 6.59], [-0.0, 2.09, 6.59], [-0.0, 2.09, 8.68], [-6.28, 4.18, 8.68], [-6.28, 6.27, 8.71], [4.18, 8.36, 8.72], [-6.27, 6.27, 10.8], [-6.28, 4.18, 10.8], [-0.0, 2.09, 10.8], [0.0, 2.09, 12.9], [-6.27, 4.18, 12.9], [-6.27, 6.27, 12.9], [0.0, 0.0, 12.9], [-6.27, 6.27, 14.99], [-6.27, 4.18, 14.99], [0.0, 2.09, 14.99], [0.0, 2.09, 17.08], [-6.27, 4.18, 17.08], [-6.27, 6.27, 17.08], [0.0, 0.0, 17.08], [-6.27, 6.27, 19.17], [-6.27, 4.18, 19.17], [0.0, 2.09, 19.17], [0.01, 2.09, 21.25], [-6.27, 4.18, 21.28], [-6.27, 6.27, 21.27], [-0.0, 0.01, 21.28], [-6.28, 6.29, 23.37], [-6.29, 4.22, 23.46], [0.05, 2.1, 23.47], [0.04, 2.08, 25.69], [-6.26, 4.16, 25.56], [-6.17, 6.26, 25.87], [-8.34, 4.22, 25.45], [2.09, 6.27, 6.66], [2.08, 4.18, 6.59], [-0.0, 6.27, 6.59], [-0.0, 6.27, 8.68], [2.09, 4.18, 8.68], [2.09, 6.27, 8.71], [-0.0, 4.18, 8.72], [2.09, 6.27, 10.8], [2.09, 4.18, 10.8], [-0.0, 6.27, 10.8], [0.0, 6.27, 12.9], [2.09, 4.18, 12.9], [2.09, 6.27, 12.9], [0.0, 4.18, 12.9], [2.09, 6.27, 14.99], [2.09, 4.18, 14.99], [0.0, 6.27, 14.99], [0.0, 6.27, 17.08], [2.09, 4.18, 17.08], [2.09, 6.27, 17.08], [0.0, 4.18, 17.08], [2.09, 6.27, 19.17], [2.09, 4.18, 19.17], [0.0, 6.27, 19.17], [0.0, 6.27, 21.25], [-6.27, 8.35, 21.27], [2.09, 6.26, 21.26], [-0.0, 4.18, 21.26], [2.06, 6.23, 23.33], [2.02, 4.12, 23.41], [0.0, 6.28, 23.34], [0.02, 6.28, 25.52], [-6.21, 8.43, 25.67], [2.09, 6.31, 25.39], [0.03, 4.15, 25.65], [-2.09, 2.09, 6.66], [2.08, 8.36, 6.59], [-0.0, 10.45, 6.59], [-0.0, 10.45, 8.68], [2.09, 8.36, 8.68], [-2.09, 2.09, 8.71], [-0.0, 8.36, 8.72], [-2.09, 2.09, 10.8], [2.09, 8.36, 10.8], [-0.0, 10.45, 10.8], [-0.0, 10.45, 12.9], [2.09, 8.36, 12.9], [-2.09, 2.09, 12.9], [0.0, 8.36, 12.9], [-2.09, 2.09, 14.99], [2.09, 8.36, 14.99], [-0.0, 10.45, 14.99], [-0.0, 10.45, 17.08], [2.09, 8.36, 17.08], [-2.09, 2.09, 17.08], [0.0, 8.36, 17.08], [-2.09, 2.09, 19.17], [2.09, 8.36, 19.17], [-0.0, 10.45, 19.17], [-0.0, 10.45, 21.27], [2.09, 8.36, 21.25], [-2.08, 2.09, 21.26], [0.01, 8.37, 21.25], [-2.06, 2.09, 23.32], [2.07, 8.39, 23.34], [-0.02, 10.43, 23.42], [-0.06, 10.47, 25.55], [2.14, 8.34, 25.38], [-2.08, 2.09, 25.35], [0.01, 8.38, 25.78], [0.86, 3.28, 49.41], [-1.33, 4.39, 48.3], [1.94, 5.44, 48.36], [-5.3, 6.37, 48.3], [-0.21, 1.13, 48.36], [-6.45, 4.33, 46.69], [-4.36, 8.51, 46.69], [-2.27, 7.47, 45.06], [-5.4, 6.42, 45.06], [1.92, 5.38, 45.06], [-1.22, 4.33, 45.06], [0.87, 3.29, 43.45], [-3.31, 5.38, 43.45], [-1.22, 4.33, 41.81], [1.91, 5.38, 41.81], [-5.4, 6.42, 41.81], [-0.18, 1.2, 41.81], [-6.45, 4.33, 40.18], [-4.36, 8.51, 40.18], [-0.18, 1.2, 38.54], [-5.4, 6.42, 38.54], [1.91, 5.38, 38.54], [-1.22, 4.33, 38.54], [0.87, 3.29, 36.91], [-3.31, 5.38, 36.91], [-1.22, 4.33, 35.28], [1.91, 5.38, 35.28], [-5.4, 6.42, 35.28], [-2.27, 7.47, 35.28], [-6.45, 4.33, 33.64], [-4.36, 8.51, 33.64], [-0.17, 1.18, 32.05], [-5.41, 6.43, 31.96], [-4.34, 3.34, 32.03], [-1.22, 4.34, 32.02], [0.87, 3.26, 30.36], [-3.41, 5.44, 30.29], [-1.19, 4.44, 28.79], [1.83, 5.39, 28.81], [-5.69, 6.22, 28.37], [-0.24, 1.18, 28.88], [-4.32, 8.53, 27.86], [-1.23, 9.56, 49.41], [-3.42, 10.66, 48.3], [-4.33, 3.35, 48.36], [0.97, 8.46, 48.3], [-2.3, 7.4, 48.36], [-0.18, 6.42, 46.69], [-2.27, 2.24, 46.69], [-0.18, 1.2, 45.06], [0.87, 8.51, 45.06], [-4.36, 3.29, 45.06], [-3.31, 10.6, 45.06], [-1.22, 9.56, 43.45], [2.96, 7.47, 43.45], [-3.31, 10.6, 41.81], [-4.36, 3.29, 41.81], [0.87, 8.51, 41.81], [-2.27, 7.47, 41.81], [-0.17, 6.42, 40.18], [-2.27, 2.24, 40.18], [-2.27, 7.47, 38.54], [0.87, 8.51, 38.54], [-4.36, 3.29, 38.54], [-3.31, 10.6, 38.54], [-1.22, 9.56, 36.91], [2.96, 7.47, 36.91], [-3.31, 10.6, 35.28], [-4.36, 3.29, 35.28], [0.87, 8.51, 35.28], [-0.18, 1.2, 35.28], [-0.17, 6.42, 33.64], [-2.27, 2.24, 33.64], [-2.28, 7.46, 32.03], [0.88, 8.51, 32.04], [1.92, 5.36, 32.03], [-3.29, 10.6, 32.01], [-1.2, 9.59, 30.44], [3.01, 7.42, 30.39], [-3.1, 10.77, 28.69], [-4.27, 3.29, 28.82], [0.83, 8.42, 28.82], [-2.14, 7.46, 28.85], [-2.25, 2.23, 27.45]], "relaxed_positions_A": [[-2.09, 6.27, 6.66], [-2.1, 4.18, 6.59], [-4.19, 6.27, 6.59], [-4.18, 6.27, 8.68], [-2.1, 4.18, 8.68], [-2.09, 6.27, 8.71], [-4.18, 4.18, 8.72], [-2.09, 6.27, 10.8], [-2.09, 4.18, 10.8], [-4.18, 6.27, 10.8], [-4.18, 6.27, 12.9], [-2.09, 4.18, 12.9], [-2.09, 6.27, 12.9], [-4.18, 4.18, 12.9], [-2.09, 6.27, 14.99], [-2.09, 4.18, 14.99], [-4.18, 6.27, 14.99], [-4.18, 6.27, 17.08], [-2.09, 4.18, 17.08], [-2.09, 6.27, 17.08], [-4.18, 4.18, 17.08], [-2.09, 6.27, 19.17], [-2.09, 4.18, 19.17], [-4.18, 6.27, 19.17], [-4.18, 6.27, 21.28], [-2.09, 4.19, 21.26], [-2.09, 6.28, 21.26], [-4.18, 4.18, 21.28], [-2.04, 6.35, 23.36], [-2.05, 4.17, 23.33], [-4.22, 6.23, 23.38], [-4.12, 6.3, 25.41], [-2.13, 4.2, 25.34], [-2.05, 6.25, 25.43], [-4.19, 4.19, 25.33], [-2.09, 10.45, 6.66], [-2.1, 8.36, 6.59], [-4.19, 10.45, 6.59], [-4.18, 10.45, 8.68], [-2.1, 8.36, 8.68], [-2.09, 10.45, 8.71], [-4.18, 8.36, 8.72], [-2.09, 10.45, 10.8], [-2.09, 8.36, 10.8], [-4.18, 10.45, 10.8], [-4.18, 10.45, 12.9], [-2.09, 8.36, 12.9], [-2.09, 10.45, 12.9], [-4.18, 8.36, 12.9], [-2.09, 10.45, 14.99], [-2.09, 8.36, 14.99], [-4.18, 10.45, 14.99], [-4.18, 10.45, 17.08], [-2.09, 8.36, 17.08], [-2.09, 10.45, 17.08], [-4.18, 8.36, 17.08], [-2.09, 10.45, 19.17], [-2.09, 8.36, 19.17], [-4.18, 10.45, 19.17], [-4.18, 10.45, 21.27], [-2.09, 8.37, 21.27], [-2.09, 10.46, 21.28], [-4.18, 8.36, 21.28], [-2.09, 10.4, 23.4], [-2.02, 8.38, 23.33], [-4.16, 10.48, 23.34], [-4.22, 10.39, 25.4], [-2.16, 8.33, 25.81], [-2.14, 10.44, 25.57], [-4.18, 8.33, 25.08], [-6.28, 6.27, 6.66], [-6.28, 4.18, 6.59], [-0.0, 2.09, 6.59], [-0.0, 2.09, 8.68], [-6.28, 4.18, 8.68], [-6.28, 6.27, 8.71], [4.18, 8.36, 8.72], [-6.27, 6.27, 10.8], [-6.28, 4.18, 10.8], [-0.0, 2.09, 10.8], [0.0, 2.09, 12.9], [-6.27, 4.18, 12.9], [-6.27, 6.27, 12.9], [0.0, 0.0, 12.9], [-6.27, 6.27, 14.99], [-6.27, 4.18, 14.99], [0.0, 2.09, 14.99], [0.0, 2.09, 17.08], [-6.27, 4.18, 17.08], [-6.27, 6.27, 17.08], [0.0, 0.0, 17.08], [-6.27, 6.27, 19.17], [-6.27, 4.18, 19.17], [0.0, 2.09, 19.17], [0.01, 2.09, 21.27], [-6.27, 4.18, 21.29], [-6.27, 6.26, 21.28], [-0.0, 0.0, 21.27], [-6.28, 6.29, 23.4], [-6.29, 4.22, 23.46], [0.06, 2.1, 23.46], [0.03, 2.07, 25.67], [-6.26, 4.15, 25.57], [-6.19, 6.26, 25.84], [-8.34, 4.2, 25.48], [2.09, 6.27, 6.66], [2.08, 4.18, 6.59], [-0.0, 6.27, 6.59], [-0.0, 6.27, 8.68], [2.09, 4.18, 8.68], [2.09, 6.27, 8.71], [-0.0, 4.18, 8.72], [2.09, 6.27, 10.8], [2.09, 4.18, 10.8], [-0.0, 6.27, 10.8], [0.0, 6.27, 12.9], [2.09, 4.18, 12.9], [2.09, 6.27, 12.9], [0.0, 4.18, 12.9], [2.09, 6.27, 14.99], [2.09, 4.18, 14.99], [0.0, 6.27, 14.99], [0.0, 6.27, 17.08], [2.09, 4.18, 17.08], [2.09, 6.27, 17.08], [0.0, 4.18, 17.08], [2.09, 6.27, 19.17], [2.09, 4.18, 19.17], [0.0, 6.27, 19.17], [-0.0, 6.27, 21.26], [-6.27, 8.35, 21.27], [2.09, 6.26, 21.26], [0.0, 4.18, 21.25], [2.06, 6.22, 23.34], [2.03, 4.12, 23.4], [0.0, 6.28, 23.34], [0.02, 6.28, 25.54], [-6.21, 8.43, 25.7], [2.09, 6.3, 25.38], [0.02, 4.15, 25.71], [-2.09, 2.09, 6.66], [2.08, 8.36, 6.59], [-0.0, 10.45, 6.59], [-0.0, 10.45, 8.68], [2.09, 8.36, 8.68], [-2.09, 2.09, 8.71], [-0.0, 8.36, 8.72], [-2.09, 2.09, 10.8], [2.09, 8.36, 10.8], [-0.0, 10.45, 10.8], [0.0, 10.45, 12.9], [2.09, 8.36, 12.9], [-2.09, 2.09, 12.9], [0.0, 8.36, 12.9], [-2.09, 2.09, 14.99], [2.09, 8.36, 14.99], [0.0, 10.45, 14.99], [0.0, 10.45, 17.08], [2.09, 8.36, 17.08], [-2.09, 2.09, 17.08], [0.0, 8.36, 17.08], [-2.09, 2.09, 19.17], [2.09, 8.36, 19.17], [0.0, 10.45, 19.17], [-0.0, 10.45, 21.28], [2.09, 8.36, 21.26], [-2.08, 2.09, 21.26], [0.01, 8.36, 21.24], [-2.07, 2.09, 23.32], [2.08, 8.39, 23.33], [-0.02, 10.42, 23.41], [-0.05, 10.47, 25.54], [2.15, 8.33, 25.38], [-2.08, 2.08, 25.34], [0.04, 8.37, 25.89], [0.84, 3.3, 49.44], [-1.35, 4.41, 48.33], [1.92, 5.45, 48.39], [-5.32, 6.39, 48.33], [-0.23, 1.15, 48.39], [-6.47, 4.35, 46.72], [-4.38, 8.53, 46.72], [-2.29, 7.48, 45.09], [-5.42, 6.44, 45.09], [1.9, 5.4, 45.09], [-1.24, 4.35, 45.09], [0.85, 3.3, 43.47], [-3.33, 5.4, 43.47], [-1.24, 4.35, 41.84], [1.89, 5.4, 41.84], [-5.42, 6.44, 41.84], [-0.2, 1.21, 41.84], [-6.47, 4.35, 40.21], [-4.38, 8.53, 40.21], [-0.2, 1.21, 38.57], [-5.42, 6.44, 38.57], [1.89, 5.4, 38.57], [-1.24, 4.35, 38.57], [0.85, 3.3, 36.94], [-3.33, 5.4, 36.94], [-1.24, 4.35, 35.3], [1.89, 5.4, 35.3], [-5.42, 6.44, 35.3], [-2.29, 7.49, 35.3], [-6.47, 4.35, 33.67], [-4.38, 8.53, 33.67], [-0.19, 1.21, 32.07], [-5.43, 6.44, 31.96], [-4.36, 3.34, 32.06], [-1.25, 4.36, 32.03], [0.83, 3.29, 30.39], [-3.37, 5.42, 30.37], [-1.21, 4.43, 28.79], [1.8, 5.42, 28.81], [-5.73, 6.2, 28.39], [-0.24, 1.16, 28.88], [-4.35, 8.53, 27.96], [-1.25, 9.57, 49.44], [-3.44, 10.68, 48.33], [-4.35, 3.36, 48.39], [0.95, 8.48, 48.33], [-2.32, 7.42, 48.39], [-0.2, 6.44, 46.72], [-2.29, 2.26, 46.72], [-0.2, 1.21, 45.09], [0.85, 8.53, 45.09], [-4.38, 3.31, 45.09], [-3.33, 10.62, 45.09], [-1.24, 9.58, 43.47], [2.94, 7.49, 43.47], [-3.33, 10.62, 41.84], [-4.38, 3.3, 41.84], [0.85, 8.53, 41.84], [-2.29, 7.49, 41.84], [-0.2, 6.44, 40.21], [-2.29, 2.26, 40.21], [-2.29, 7.49, 38.57], [0.85, 8.53, 38.57], [-4.38, 3.3, 38.57], [-3.33, 10.62, 38.57], [-1.24, 9.58, 36.94], [2.94, 7.49, 36.94], [-3.33, 10.62, 35.3], [-4.38, 3.3, 35.3], [0.85, 8.53, 35.3], [-0.2, 1.21, 35.3], [-0.2, 6.44, 33.67], [-2.29, 2.26, 33.67], [-2.31, 7.49, 32.06], [0.86, 8.52, 32.06], [1.9, 5.36, 32.05], [-3.33, 10.63, 32.03], [-1.21, 9.6, 30.47], [2.95, 7.45, 30.45], [-3.11, 10.8, 28.73], [-4.33, 3.34, 28.81], [0.79, 8.46, 28.82], [-2.16, 7.46, 28.86], [-2.27, 2.25, 27.46]], "largest_force_eV_per_A": 0.017}, "notes_on_the_results": {"warnings": ["YPtSb's bare levels, and so the dipole, are those of its partly filled plane, and may be far from a real surface's. So may the line-up, where the crystals hardly bond."]}, "run_times": ["structure search with the learned potential PET-MAD and D3 (259 atoms): 499 s on 16 vCPUs (AMD EPYC).", "r²SCAN+rVV10 potentials and edges of a bulk crystal in our DFT code, 2 runs (3 to 7 atoms): 6 to 17 s each on 16 vCPUs (AMD EPYC, Intel Xeon).", "HSE06 band edges of a bulk crystal in our DFT code, 2 runs (3 to 7 atoms): 4 to 9 s each on 16 vCPUs (AMD EPYC, Intel Xeon).", "r²SCAN+rVV10 relaxation of a slab in our DFT code, 5 runs (84 to 259 atoms): 75 to 1,454 s each on 16 vCPUs (AMD EPYC, Intel Xeon).", "r²SCAN+rVV10 single point of a slab in our DFT code, 5 runs (84 to 259 atoms): 42 to 296 s each on 16 vCPUs (Intel Xeon)."]}